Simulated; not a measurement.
{"series": "Reactions with N2H4 in the gas: protolysis, by its H–NH2NH, at a precursor's CH3CH(CH3)O", "what_changes": "the precursor, which may be a fragment of one or the product of its earlier exchanges, and may never have been made", "about": "These values are gathered from the members' own records, and the series may have further members that aren't given here. A pair of members is compared in the methods that have both. The methods disagree on it if two put it in opposite orders, each by more than any stated margin, and it's otherwise too close to tell if one is within that margin. Signs are counted likewise. A percentage is null where the mean size is within the margin. Agreement between methods doesn't show that they're right.", "quantities": [{"quantity": "the reaction's enthalpy at 298 K, in kJ/mol", "methods_and_checks": ["Single points in def2-TZVPD in PySCF, on ωB97X-D3(BJ) structures (or in a few cases ωB97X-V's) that the learned potential OrbMol-v2 proposed, with harmonic thermal terms. Each is one reaction of free molecules in the gas, which was listed by rule, and the pair may react faster in another way. Against measurements on small molecules, ωB97M-V missed three of our five marks. Its reaction enthalpies are off by 7 kJ/mol on average (8%) in 27 cases with no transition metal, which passed, and by 20 (24%) in 14 with one, which missed. Its 16 rates of abstraction are off threefold on average, which passed. Its 12 other rates are off twentyfold, and their changes between like cases by 106%, which missed. The worst are its only two of transition metals: Ti(NMe2)4 with NH3 is ten million times too slow, for no known reason, and Fe(CO)4 with H2, which changes spin, 20,000 times too fast. Its 20 activation energies are off by 7 kJ/mol (42%), which missed. In that order CCSD(T), which lacks that Ti case, is off by 6%, 16%, elevenfold, eightfold and 21%. Four more cases have no calculated rate. Nearly all the rates are of silanes and germanes, and none is of Mo, W, Ru, Rh or Ir, nor of an exchange between centres, a silylation, an addition to an oxo or a transfer of O."], "members": [{"member": "Al(CH3CH(CH3)O)(CH3)2 + N2H4 → Al(NH2NH)(CH3)2 + CH3CH(CH3)OH", "ωB97M-V": 44.6, "PW6B95-D3(BJ)": 43.0, "PBE0-D3(BJ)": 42.7, "r²SCAN-D4": 41.5}, {"member": "Ti(CH3CH(CH3)O)4 + N2H4 → Ti(CH3CH(CH3)O)3(NH2NH) + CH3CH(CH3)OH", "ωB97M-V": 44.4, "PW6B95-D3(BJ)": 45.0, "PBE0-D3(BJ)": 45.1, "r²SCAN-D4": 43.8}], "agreement": {"margin": 4.0, "all methods": {"on_each_member's_sign": {"agree": 2, "disagree": 0}, "on_each_pair's_order": {"agree": 0, "disagree": 0, "too_close_to_tell": 1}}, "PW6B95-D3(BJ) against ωB97M-V": {"on_each_member's_sign": {"agree": 2, "disagree": 0}, "on_each_pair's_order": {"agree": 0, "disagree": 0, "too_close_to_tell": 1}, "mean_difference": -0.5, "mean_absolute_difference_as_percent_of_the_mean_size": 2.5, "mean_absolute_difference_in_changes_between_members_as_percent_of_their_mean_size": null}, "PBE0-D3(BJ) against ωB97M-V": {"on_each_member's_sign": {"agree": 2, "disagree": 0}, "on_each_pair's_order": {"agree": 0, "disagree": 0, "too_close_to_tell": 1}, "mean_difference": -0.6, "mean_absolute_difference_as_percent_of_the_mean_size": 2.9, "mean_absolute_difference_in_changes_between_members_as_percent_of_their_mean_size": null}, "r²SCAN-D4 against ωB97M-V": {"on_each_member's_sign": {"agree": 2, "disagree": 0}, "on_each_pair's_order": {"agree": 0, "disagree": 0, "too_close_to_tell": 1}, "mean_difference": -1.85, "mean_absolute_difference_as_percent_of_the_mean_size": 4.2, "mean_absolute_difference_in_changes_between_members_as_percent_of_their_mean_size": null}}}]}